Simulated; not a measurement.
{"series": "Thermal ALD from Rh(CH2CHCH2)(CO)2 and O3", "what_changes": "the film or its face", "about": "These values are gathered from the members' own records, and the series may have further members that aren't given here. A pair of members is compared in the methods that have both. The methods disagree on it if two put it in opposite orders, each by more than any stated margin, and it's otherwise too close to tell if one is within that margin. Signs are counted likewise. A percentage is null where the mean size is within the margin. Agreement between methods doesn't show that they're right.", "quantities": [{"quantity": "the lowest temperature at which the film grows, limited or not, in K", "methods_and_checks": ["Our own mean-field simulations of thermal ALD on one face of the film, every 25 °C from 50 to 650 °C, with rate constants from plane-wave DFT: rev-vdW-DF2's structures and vibrations, and each functional's single points. Doses are 10 Pa of the precursor for 2 s and 100 Pa of each co-reactant for 10 s. optB88-vdW is close kin to rev-vdW-DF2, and RPBE has no dispersion, which can give a molecule a false barrier to landing. The model has only the film's own surface and buries free carbon only where a quantity says so, so it can miss the decomposition that ends a real window. It assumes that by-products never return, so that an uphill cycle can run, that a dose of Si or B limits itself, and that just one layer of a compound film can react in a cycle, and mixes freely. It also assumes that H and a co-reactant's own species don't crowd the precursor's, though in DFT's layers they do. Many windows rest on that, so a note gives rev-vdW-DF2's value with shared crowding where it differs. Each cycle has its own list of steps, whose choice can change a carbon-bearing precursor's growth hundreds of times, and decide whether there is any. A full layer can jam, since a step's products need their whole size in it, which can give a false lack of growth. Growth can be very sensitive to those sizes: making one residue 7% smaller cut one cycle's a hundredfold, and giving fragments that differ only in H their own sizes, in place of one, moved some onsets by over 200 K, in several functionals alike. Growth counts as the film's where it's near its composition, the precursor doesn't go on depositing with its residues, and no one foreign solid stays favoured, with over one atom a nm² of its foreign elements on the face, through all the doses (in unlimited growth, the precursor's) of the last cycle, or of most of the last ones where they swing. One usually is after some dose, so a real film may be impure. Growth doesn't count as self-limited where a longer dose of the precursor, or of a co-reactant with Al or Zn, was found to raise the deposit steeply, to several layers. All four functionals put every checked deposition from a halide, a carbonyl or RuO4 too far uphill, by about half of its enthalpy's mean size, so a lack of growth, or etching, may be false even where they agree. This model missed our pass mark against published processes (70% of each outcome right, and temperatures within 50 K, better than guessing their median and 75% in order). So did an earlier version, whose cases guided its changes. It ran at its own doses, on flat faces, and is fitted to no case, but wasn't built blind to any. Growth counted, self-limited or not, at any temperature that the paper tried, unless one foreign solid stayed favoured. The figures are rev-vdW-DF2's. Its new cases are too few for a pass. Of 6 processes that grew the metal, it grew it in 3, but all of those are just old cases with one more dose. In 6 that grew an oxide or a nitride, it grew no metal, but nothing else either. For 7 precursors, its temperatures of decomposition were a mean 219 K from the published ones (42% of the absolute temperature; +162 K with its sign), or 120 K (23%; +40 K) if their carbon can become graphite, against 85 K for guessing their median. Many of the published ones are only upper bounds, and one is disputed. On the old cases, which are no test of the changes, it grew the metal in 19 of the 24 that did (RPBE in 4, and rev-vdW-DF2 in 2 if every adsorbate crowds every other), and wrongly in 3 of the 11 that didn't. It was off by 78 K (16%; +58 K) in 18 lowest reported temperatures of growth, against 47 K for guessing, and by 267 K (50%; +255 K) in 8 of decomposition, or 126 K (24%; +37 K) with graphite, against 86 K. Temperatures outside 50 to 650 °C count as those ends, and without graphite 9 of the 15 precursors didn't decompose below 650 °C. Most of the processes that grew the metal burn the ligands of Ru, Rh or Ir, and none confirms the model's growth from a chloride, or of a silicide or an aluminide. The model also missed our pass mark on published processes for Co, Cu, Ni, Pt, W and four nitrides, with no silicide or aluminide among them. They were listed beforehand, but the model was then changed after runs on closely related cycles, and a few weren't calculated. In rev-vdW-DF2 it grew the metal in 13 of 15 that did (7 if every adsorbate crowds every other, and 4 in RPBE), though two of those were only a Cu precursor's own decomposition. The count stayed at 13 until more of nitrogen's steps were added, which made it 14, but that came after these results had been seen, so the gain is no test. It grew the metal in just 2 of 12 more that had been set aside as poorer tests. It grew a conducting nitride in 2 of 10 that did, and only from 450 °C. Of 28 that gave an oxide, another nitride or nothing, it wrongly grew the conductor in 11 (4 with that crowding), and nothing in 14. With O₂ or O₃ as the only co-reactant, all 12 processes of Co, Cu, Ni and W really gave oxides, but it gave the metal in 7. It was off by a mean 122 K (23% of the absolute temperature; +89 K with its sign) in 11 lowest reported temperatures of growth, most of all on the nitrides, against 79 K for guessing their median. In 11 temperatures of decomposition, many only bounds and none on Cu or Ni, it was off by 264 K (51%; +264 K), or 135 K (26%; +84 K) with graphite, against 66 K. Those figures count as 650 °C the 2 that didn't grow below that, and the 7 that didn't decompose (1 with graphite)."], "members": [{"member": "Rh(100)", "note": "Perhaps lower in rev-vdW-DF2, r²SCAN+rVV10 and optB88-vdW. With shared crowding, 473 K. The cycles already deposit from 348 K in RPBE (solid C), and only the favouring of that solid keeps this from counting. How much of it would form wasn't calculated. At 225 °C rev-vdW-DF2 favours solid C after Rh(CH2CHCH2)(CO)2, by 0.90 eV an atom; and RhO2 after O3, by 0.50 eV an atom. The model keeps such atoms on top, for another dose to remove, so a real film may be less pure, or that solid. The precursor's carbon has no sink in the model's main runs, so any that stays shuts the face, and limits the growth by assumption. A lack of deposition by the precursor alone, or a window's upper end, is therefore no sign that it's stable. In the other limit, if its carbon can also become graphite with no barrier, which may be too easy, the precursor alone first goes on depositing at 175 °C in rev-vdW-DF2. Only bare C atoms and chains become graphite, so any other fragments can jam the face, and delay that by over 100 K. RhO2 leaves as fast as its vapour pressure in the model allows at 350 to 450 °C in RPBE. That rate is an upper bound, and the pressure can be several powers of ten off, so any etching, onset or end of growth there is unsure. Near or below the simulated amounts of C* and O*, DFT's layers rebuild the face or react, so their saturation is unsure, and a real face may go on reacting.", "rev-vdW-DF2": 323.0, "r²SCAN+rVV10": 323.0, "optB88-vdW": 323.0, "RPBE": 373.0}, {"member": "Rh(111)", "note": "None up to 923 K in RPBE. With shared crowding, none. The cycles already deposit from 498 K in RPBE (solid C), and only the favouring of that solid keeps this from counting. How much of it would form wasn't calculated. At 200 °C rev-vdW-DF2 favours solid C after Rh(CH2CHCH2)(CO)2, by 1.25 eV an atom; and RhO2 after O3, by 1.31 eV an atom. The model keeps such atoms on top, for another dose to remove, so a real film may be less pure, or that solid. Its outcome depends on steps whose tops weren't found. The precursor's carbon has no sink in the model's main runs, so any that stays shuts the face, and limits the growth by assumption. A lack of deposition by the precursor alone, or a window's upper end, is therefore no sign that it's stable. In the other limit, if its carbon can also become graphite with no barrier, which may be too easy, the precursor alone first goes on depositing at 200 °C in rev-vdW-DF2. Only bare C atoms and chains become graphite, so any other fragments can jam the face, and delay that by over 100 K.", "rev-vdW-DF2": 448.0, "r²SCAN+rVV10": 498.0, "optB88-vdW": 448.0}, {"member": "Rh(211)", "note": "With shared crowding, none. At 300 °C rev-vdW-DF2 favours solid C after Rh(CH2CHCH2)(CO)2, by 1.19 eV an atom; and RhO2 after O3, by 0.99 eV an atom. The model keeps such atoms on top, for another dose to remove, so a real film may be less pure, or that solid. In the model all sites are alike, and each fragment and top has the best place that was found, so on this face every site can act as the step's edge, and the terraces have no paths of their own. As the precursor lands, a ligand already lets go of much of its hold on the metal, so its binding includes that, and its first barriers aren't those of the whole molecule. Whether a search finds such a form is partly chance, and can make similar precursors' binding differ by over 2 eV. The precursor's carbon has no sink in the model's main runs, so any that stays shuts the face, and limits the growth by assumption. A lack of deposition by the precursor alone, or a window's upper end, is therefore no sign that it's stable. In the other limit, if its carbon can also become graphite with no barrier, which may be too easy, the precursor alone first goes on depositing at 200 °C in rev-vdW-DF2. Only bare C atoms and chains become graphite, so any other fragments can jam the face, and delay that by over 100 K. RhO2 leaves as fast as its vapour pressure in the model allows at 375 to 650 °C in RPBE. That rate is an upper bound, and the pressure can be several powers of ten off, so any etching, onset or end of growth there is unsure. Growth counts as self-limited at 325 to 400 °C in RPBE, though it's unlimited at a lower temperature. Only thresholds tell the two apart, so it may still rise in step with the dose. It's crowded by its footprint, a rough rule on which the growth can depend strongly. Near or below the simulated amounts of O*, DFT's layers rebuild the face or react, so their saturation is unsure, and a real face may go on reacting.", "rev-vdW-DF2": 473.0, "r²SCAN+rVV10": 473.0, "optB88-vdW": 473.0, "RPBE": 423.0}], "agreement": {"margin": 25.0, "all methods but RPBE": {"on_each_member's_sign": {"agree": 3, "disagree": 0}, "on_each_pair's_order": {"agree": 2, "disagree": 0, "too_close_to_tell": 1}}, "all methods": {"on_each_member's_sign": {"agree": 3, "disagree": 0}, "on_each_pair's_order": {"agree": 2, "disagree": 0, "too_close_to_tell": 1}}, "r²SCAN+rVV10 against rev-vdW-DF2": {"on_each_member's_sign": {"agree": 3, "disagree": 0}, "on_each_pair's_order": {"agree": 2, "disagree": 0, "too_close_to_tell": 1}, "mean_difference": 16.7, "mean_absolute_difference_as_percent_of_the_mean_size": 4.0, "mean_absolute_difference_in_changes_between_members_as_percent_of_their_mean_size": 33.3}, "optB88-vdW against rev-vdW-DF2": {"on_each_member's_sign": {"agree": 3, "disagree": 0}, "on_each_pair's_order": {"agree": 2, "disagree": 0, "too_close_to_tell": 1}, "mean_difference": 0.0, "mean_absolute_difference_as_percent_of_the_mean_size": 0.0, "mean_absolute_difference_in_changes_between_members_as_percent_of_their_mean_size": 0.0}, "RPBE against rev-vdW-DF2": {"on_each_member's_sign": {"agree": 2, "disagree": 0}, "on_each_pair's_order": {"agree": 1, "disagree": 0}, "mean_difference": 0.0, "mean_absolute_difference_as_percent_of_the_mean_size": 12.6, "mean_absolute_difference_in_changes_between_members_as_percent_of_their_mean_size": 66.7}}}, {"quantity": "the lowest temperature at which the precursor by itself goes on depositing its metal, or a carbide, nitride, oxide or phosphide of it, in K", "methods_and_checks": ["Our own mean-field simulations of thermal ALD on one face of the film, every 25 °C from 50 to 650 °C, with rate constants from plane-wave DFT: rev-vdW-DF2's structures and vibrations, and each functional's single points. Doses are 10 Pa of the precursor for 2 s and 100 Pa of each co-reactant for 10 s. optB88-vdW is close kin to rev-vdW-DF2, and RPBE has no dispersion, which can give a molecule a false barrier to landing. The model has only the film's own surface and buries free carbon only where a quantity says so, so it can miss the decomposition that ends a real window. It assumes that by-products never return, so that an uphill cycle can run, that a dose of Si or B limits itself, and that just one layer of a compound film can react in a cycle, and mixes freely. It also assumes that H and a co-reactant's own species don't crowd the precursor's, though in DFT's layers they do. Many windows rest on that, so a note gives rev-vdW-DF2's value with shared crowding where it differs. Each cycle has its own list of steps, whose choice can change a carbon-bearing precursor's growth hundreds of times, and decide whether there is any. A full layer can jam, since a step's products need their whole size in it, which can give a false lack of growth. Growth can be very sensitive to those sizes: making one residue 7% smaller cut one cycle's a hundredfold, and giving fragments that differ only in H their own sizes, in place of one, moved some onsets by over 200 K, in several functionals alike. Growth counts as the film's where it's near its composition, the precursor doesn't go on depositing with its residues, and no one foreign solid stays favoured, with over one atom a nm² of its foreign elements on the face, through all the doses (in unlimited growth, the precursor's) of the last cycle, or of most of the last ones where they swing. One usually is after some dose, so a real film may be impure. Growth doesn't count as self-limited where a longer dose of the precursor, or of a co-reactant with Al or Zn, was found to raise the deposit steeply, to several layers. All four functionals put every checked deposition from a halide, a carbonyl or RuO4 too far uphill, by about half of its enthalpy's mean size, so a lack of growth, or etching, may be false even where they agree. This model missed our pass mark against published processes (70% of each outcome right, and temperatures within 50 K, better than guessing their median and 75% in order). So did an earlier version, whose cases guided its changes. It ran at its own doses, on flat faces, and is fitted to no case, but wasn't built blind to any. Growth counted, self-limited or not, at any temperature that the paper tried, unless one foreign solid stayed favoured. The figures are rev-vdW-DF2's. Its new cases are too few for a pass. Of 6 processes that grew the metal, it grew it in 3, but all of those are just old cases with one more dose. In 6 that grew an oxide or a nitride, it grew no metal, but nothing else either. For 7 precursors, its temperatures of decomposition were a mean 219 K from the published ones (42% of the absolute temperature; +162 K with its sign), or 120 K (23%; +40 K) if their carbon can become graphite, against 85 K for guessing their median. Many of the published ones are only upper bounds, and one is disputed. On the old cases, which are no test of the changes, it grew the metal in 19 of the 24 that did (RPBE in 4, and rev-vdW-DF2 in 2 if every adsorbate crowds every other), and wrongly in 3 of the 11 that didn't. It was off by 78 K (16%; +58 K) in 18 lowest reported temperatures of growth, against 47 K for guessing, and by 267 K (50%; +255 K) in 8 of decomposition, or 126 K (24%; +37 K) with graphite, against 86 K. Temperatures outside 50 to 650 °C count as those ends, and without graphite 9 of the 15 precursors didn't decompose below 650 °C. Most of the processes that grew the metal burn the ligands of Ru, Rh or Ir, and none confirms the model's growth from a chloride, or of a silicide or an aluminide. The model also missed our pass mark on published processes for Co, Cu, Ni, Pt, W and four nitrides, with no silicide or aluminide among them. They were listed beforehand, but the model was then changed after runs on closely related cycles, and a few weren't calculated. In rev-vdW-DF2 it grew the metal in 13 of 15 that did (7 if every adsorbate crowds every other, and 4 in RPBE), though two of those were only a Cu precursor's own decomposition. The count stayed at 13 until more of nitrogen's steps were added, which made it 14, but that came after these results had been seen, so the gain is no test. It grew the metal in just 2 of 12 more that had been set aside as poorer tests. It grew a conducting nitride in 2 of 10 that did, and only from 450 °C. Of 28 that gave an oxide, another nitride or nothing, it wrongly grew the conductor in 11 (4 with that crowding), and nothing in 14. With O₂ or O₃ as the only co-reactant, all 12 processes of Co, Cu, Ni and W really gave oxides, but it gave the metal in 7. It was off by a mean 122 K (23% of the absolute temperature; +89 K with its sign) in 11 lowest reported temperatures of growth, most of all on the nitrides, against 79 K for guessing their median. In 11 temperatures of decomposition, many only bounds and none on Cu or Ni, it was off by 264 K (51%; +264 K), or 135 K (26%; +84 K) with graphite, against 66 K. Those figures count as 650 °C the 2 that didn't grow below that, and the 7 that didn't decompose (1 with graphite)."], "members": [{"member": "Rh(100)", "note": "No temperature can be given in rev-vdW-DF2, r²SCAN+rVV10, optB88-vdW and RPBE. The precursor's carbon has no sink in the model's main runs, so any that stays shuts the face, and limits the growth by assumption. A lack of deposition by the precursor alone, or a window's upper end, is therefore no sign that it's stable. In the other limit, if its carbon can also become graphite with no barrier, which may be too easy, the precursor alone first goes on depositing at 175 °C in rev-vdW-DF2. Only bare C atoms and chains become graphite, so any other fragments can jam the face, and delay that by over 100 K. Near or below the simulated amounts of C* and O*, DFT's layers rebuild the face or react, so their saturation is unsure, and a real face may go on reacting."}, {"member": "Rh(111)", "note": "With shared crowding, 473 K. Its outcome depends on steps whose tops weren't found. The precursor's carbon has no sink in the model's main runs, so any that stays shuts the face, and limits the growth by assumption. A lack of deposition by the precursor alone, or a window's upper end, is therefore no sign that it's stable. In the other limit, if its carbon can also become graphite with no barrier, which may be too easy, the precursor alone first goes on depositing at 200 °C in rev-vdW-DF2. Only bare C atoms and chains become graphite, so any other fragments can jam the face, and delay that by over 100 K.", "rev-vdW-DF2": 498.0, "r²SCAN+rVV10": 498.0, "optB88-vdW": 473.0, "RPBE": 473.0}, {"member": "Rh(211)", "note": "With shared crowding, 523 K. In the model all sites are alike, and each fragment and top has the best place that was found, so on this face every site can act as the step's edge, and the terraces have no paths of their own. As the precursor lands, a ligand already lets go of much of its hold on the metal, so its binding includes that, and its first barriers aren't those of the whole molecule. Whether a search finds such a form is partly chance, and can make similar precursors' binding differ by over 2 eV. The precursor's carbon has no sink in the model's main runs, so any that stays shuts the face, and limits the growth by assumption. A lack of deposition by the precursor alone, or a window's upper end, is therefore no sign that it's stable. In the other limit, if its carbon can also become graphite with no barrier, which may be too easy, the precursor alone first goes on depositing at 200 °C in rev-vdW-DF2. Only bare C atoms and chains become graphite, so any other fragments can jam the face, and delay that by over 100 K. Near or below the simulated amounts of O*, DFT's layers rebuild the face or react, so their saturation is unsure, and a real face may go on reacting.", "rev-vdW-DF2": 723.0, "r²SCAN+rVV10": 748.0, "optB88-vdW": 548.0, "RPBE": 723.0}], "agreement": {"margin": 25.0, "all methods but RPBE": {"on_each_member's_sign": {"agree": 2, "disagree": 0}, "on_each_pair's_order": {"agree": 1, "disagree": 0}}, "all methods": {"on_each_member's_sign": {"agree": 2, "disagree": 0}, "on_each_pair's_order": {"agree": 1, "disagree": 0}}, "r²SCAN+rVV10 against rev-vdW-DF2": {"on_each_member's_sign": {"agree": 2, "disagree": 0}, "on_each_pair's_order": {"agree": 1, "disagree": 0}, "mean_difference": 12.5, "mean_absolute_difference_as_percent_of_the_mean_size": 2.0, "mean_absolute_difference_in_changes_between_members_as_percent_of_their_mean_size": 11.1}, "optB88-vdW against rev-vdW-DF2": {"on_each_member's_sign": {"agree": 2, "disagree": 0}, "on_each_pair's_order": {"agree": 1, "disagree": 0}, "mean_difference": -100.0, "mean_absolute_difference_as_percent_of_the_mean_size": 16.4, "mean_absolute_difference_in_changes_between_members_as_percent_of_their_mean_size": 66.7}, "RPBE against rev-vdW-DF2": {"on_each_member's_sign": {"agree": 2, "disagree": 0}, "on_each_pair's_order": {"agree": 1, "disagree": 0}, "mean_difference": -12.5, "mean_absolute_difference_as_percent_of_the_mean_size": 2.0, "mean_absolute_difference_in_changes_between_members_as_percent_of_their_mean_size": 11.1}}}, {"quantity": "the lowest temperature at which one dose of the precursor by itself leaves a C atom a nm² in broken ligands, in K", "methods_and_checks": ["Our own mean-field simulations of thermal ALD on one face of the film, every 25 °C from 50 to 650 °C, with rate constants from plane-wave DFT: rev-vdW-DF2's structures and vibrations, and each functional's single points. Doses are 10 Pa of the precursor for 2 s and 100 Pa of each co-reactant for 10 s. optB88-vdW is close kin to rev-vdW-DF2, and RPBE has no dispersion, which can give a molecule a false barrier to landing. The model has only the film's own surface and buries free carbon only where a quantity says so, so it can miss the decomposition that ends a real window. It assumes that by-products never return, so that an uphill cycle can run, that a dose of Si or B limits itself, and that just one layer of a compound film can react in a cycle, and mixes freely. It also assumes that H and a co-reactant's own species don't crowd the precursor's, though in DFT's layers they do. Many windows rest on that, so a note gives rev-vdW-DF2's value with shared crowding where it differs. Each cycle has its own list of steps, whose choice can change a carbon-bearing precursor's growth hundreds of times, and decide whether there is any. A full layer can jam, since a step's products need their whole size in it, which can give a false lack of growth. Growth can be very sensitive to those sizes: making one residue 7% smaller cut one cycle's a hundredfold, and giving fragments that differ only in H their own sizes, in place of one, moved some onsets by over 200 K, in several functionals alike. Growth counts as the film's where it's near its composition, the precursor doesn't go on depositing with its residues, and no one foreign solid stays favoured, with over one atom a nm² of its foreign elements on the face, through all the doses (in unlimited growth, the precursor's) of the last cycle, or of most of the last ones where they swing. One usually is after some dose, so a real film may be impure. Growth doesn't count as self-limited where a longer dose of the precursor, or of a co-reactant with Al or Zn, was found to raise the deposit steeply, to several layers. All four functionals put every checked deposition from a halide, a carbonyl or RuO4 too far uphill, by about half of its enthalpy's mean size, so a lack of growth, or etching, may be false even where they agree. This model missed our pass mark against published processes (70% of each outcome right, and temperatures within 50 K, better than guessing their median and 75% in order). So did an earlier version, whose cases guided its changes. It ran at its own doses, on flat faces, and is fitted to no case, but wasn't built blind to any. Growth counted, self-limited or not, at any temperature that the paper tried, unless one foreign solid stayed favoured. The figures are rev-vdW-DF2's. Its new cases are too few for a pass. Of 6 processes that grew the metal, it grew it in 3, but all of those are just old cases with one more dose. In 6 that grew an oxide or a nitride, it grew no metal, but nothing else either. For 7 precursors, its temperatures of decomposition were a mean 219 K from the published ones (42% of the absolute temperature; +162 K with its sign), or 120 K (23%; +40 K) if their carbon can become graphite, against 85 K for guessing their median. Many of the published ones are only upper bounds, and one is disputed. On the old cases, which are no test of the changes, it grew the metal in 19 of the 24 that did (RPBE in 4, and rev-vdW-DF2 in 2 if every adsorbate crowds every other), and wrongly in 3 of the 11 that didn't. It was off by 78 K (16%; +58 K) in 18 lowest reported temperatures of growth, against 47 K for guessing, and by 267 K (50%; +255 K) in 8 of decomposition, or 126 K (24%; +37 K) with graphite, against 86 K. Temperatures outside 50 to 650 °C count as those ends, and without graphite 9 of the 15 precursors didn't decompose below 650 °C. Most of the processes that grew the metal burn the ligands of Ru, Rh or Ir, and none confirms the model's growth from a chloride, or of a silicide or an aluminide. The model also missed our pass mark on published processes for Co, Cu, Ni, Pt, W and four nitrides, with no silicide or aluminide among them. They were listed beforehand, but the model was then changed after runs on closely related cycles, and a few weren't calculated. In rev-vdW-DF2 it grew the metal in 13 of 15 that did (7 if every adsorbate crowds every other, and 4 in RPBE), though two of those were only a Cu precursor's own decomposition. The count stayed at 13 until more of nitrogen's steps were added, which made it 14, but that came after these results had been seen, so the gain is no test. It grew the metal in just 2 of 12 more that had been set aside as poorer tests. It grew a conducting nitride in 2 of 10 that did, and only from 450 °C. Of 28 that gave an oxide, another nitride or nothing, it wrongly grew the conductor in 11 (4 with that crowding), and nothing in 14. With O₂ or O₃ as the only co-reactant, all 12 processes of Co, Cu, Ni and W really gave oxides, but it gave the metal in 7. It was off by a mean 122 K (23% of the absolute temperature; +89 K with its sign) in 11 lowest reported temperatures of growth, most of all on the nitrides, against 79 K for guessing their median. In 11 temperatures of decomposition, many only bounds and none on Cu or Ni, it was off by 264 K (51%; +264 K), or 135 K (26%; +84 K) with graphite, against 66 K. Those figures count as 650 °C the 2 that didn't grow below that, and the 7 that didn't decompose (1 with graphite)."], "members": [{"member": "Rh(100)", "note": "Perhaps lower in rev-vdW-DF2, r²SCAN+rVV10, optB88-vdW and RPBE. The precursor's carbon has no sink in the model's main runs, so any that stays shuts the face, and limits the growth by assumption. A lack of deposition by the precursor alone, or a window's upper end, is therefore no sign that it's stable. In the other limit, if its carbon can also become graphite with no barrier, which may be too easy, the precursor alone first goes on depositing at 175 °C in rev-vdW-DF2. Only bare C atoms and chains become graphite, so any other fragments can jam the face, and delay that by over 100 K. Near or below the simulated amounts of C* and O*, DFT's layers rebuild the face or react, so their saturation is unsure, and a real face may go on reacting.", "rev-vdW-DF2": 323.0, "r²SCAN+rVV10": 323.0, "optB88-vdW": 323.0, "RPBE": 323.0}, {"member": "Rh(111)", "note": "Perhaps lower in rev-vdW-DF2, r²SCAN+rVV10, optB88-vdW and RPBE. Its outcome depends on steps whose tops weren't found. The precursor's carbon has no sink in the model's main runs, so any that stays shuts the face, and limits the growth by assumption. A lack of deposition by the precursor alone, or a window's upper end, is therefore no sign that it's stable. In the other limit, if its carbon can also become graphite with no barrier, which may be too easy, the precursor alone first goes on depositing at 200 °C in rev-vdW-DF2. Only bare C atoms and chains become graphite, so any other fragments can jam the face, and delay that by over 100 K.", "rev-vdW-DF2": 323.0, "r²SCAN+rVV10": 323.0, "optB88-vdW": 323.0, "RPBE": 323.0}, {"member": "Rh(211)", "note": "Perhaps lower in rev-vdW-DF2, r²SCAN+rVV10, optB88-vdW and RPBE. In the model all sites are alike, and each fragment and top has the best place that was found, so on this face every site can act as the step's edge, and the terraces have no paths of their own. As the precursor lands, a ligand already lets go of much of its hold on the metal, so its binding includes that, and its first barriers aren't those of the whole molecule. Whether a search finds such a form is partly chance, and can make similar precursors' binding differ by over 2 eV. The precursor's carbon has no sink in the model's main runs, so any that stays shuts the face, and limits the growth by assumption. A lack of deposition by the precursor alone, or a window's upper end, is therefore no sign that it's stable. In the other limit, if its carbon can also become graphite with no barrier, which may be too easy, the precursor alone first goes on depositing at 200 °C in rev-vdW-DF2. Only bare C atoms and chains become graphite, so any other fragments can jam the face, and delay that by over 100 K. Near or below the simulated amounts of O*, DFT's layers rebuild the face or react, so their saturation is unsure, and a real face may go on reacting.", "rev-vdW-DF2": 323.0, "r²SCAN+rVV10": 323.0, "optB88-vdW": 323.0, "RPBE": 323.0}], "agreement": {"margin": 25.0, "all methods but RPBE": {"on_each_member's_sign": {"agree": 3, "disagree": 0}, "on_each_pair's_order": {"agree": 0, "disagree": 0, "too_close_to_tell": 3}}, "all methods": {"on_each_member's_sign": {"agree": 3, "disagree": 0}, "on_each_pair's_order": {"agree": 0, "disagree": 0, "too_close_to_tell": 3}}, "r²SCAN+rVV10 against rev-vdW-DF2": {"on_each_member's_sign": {"agree": 3, "disagree": 0}, "on_each_pair's_order": {"agree": 0, "disagree": 0, "too_close_to_tell": 3}, "mean_difference": 0.0, "mean_absolute_difference_as_percent_of_the_mean_size": 0.0, "mean_absolute_difference_in_changes_between_members_as_percent_of_their_mean_size": null}, "optB88-vdW against rev-vdW-DF2": {"on_each_member's_sign": {"agree": 3, "disagree": 0}, "on_each_pair's_order": {"agree": 0, "disagree": 0, "too_close_to_tell": 3}, "mean_difference": 0.0, "mean_absolute_difference_as_percent_of_the_mean_size": 0.0, "mean_absolute_difference_in_changes_between_members_as_percent_of_their_mean_size": null}, "RPBE against rev-vdW-DF2": {"on_each_member's_sign": {"agree": 3, "disagree": 0}, "on_each_pair's_order": {"agree": 0, "disagree": 0, "too_close_to_tell": 3}, "mean_difference": 0.0, "mean_absolute_difference_as_percent_of_the_mean_size": 0.0, "mean_absolute_difference_in_changes_between_members_as_percent_of_their_mean_size": null}}}, {"quantity": "the lowest temperature at which the precursor by itself goes on depositing if its carbon can also become graphite with no barrier, in K", "methods_and_checks": ["Our own mean-field simulations of thermal ALD on one face of the film, every 25 °C from 50 to 650 °C, with rate constants from plane-wave DFT: rev-vdW-DF2's structures and vibrations, and each functional's single points. Doses are 10 Pa of the precursor for 2 s and 100 Pa of each co-reactant for 10 s. optB88-vdW is close kin to rev-vdW-DF2, and RPBE has no dispersion, which can give a molecule a false barrier to landing. The model has only the film's own surface and buries free carbon only where a quantity says so, so it can miss the decomposition that ends a real window. It assumes that by-products never return, so that an uphill cycle can run, that a dose of Si or B limits itself, and that just one layer of a compound film can react in a cycle, and mixes freely. It also assumes that H and a co-reactant's own species don't crowd the precursor's, though in DFT's layers they do. Many windows rest on that, so a note gives rev-vdW-DF2's value with shared crowding where it differs. Each cycle has its own list of steps, whose choice can change a carbon-bearing precursor's growth hundreds of times, and decide whether there is any. A full layer can jam, since a step's products need their whole size in it, which can give a false lack of growth. Growth can be very sensitive to those sizes: making one residue 7% smaller cut one cycle's a hundredfold, and giving fragments that differ only in H their own sizes, in place of one, moved some onsets by over 200 K, in several functionals alike. Growth counts as the film's where it's near its composition, the precursor doesn't go on depositing with its residues, and no one foreign solid stays favoured, with over one atom a nm² of its foreign elements on the face, through all the doses (in unlimited growth, the precursor's) of the last cycle, or of most of the last ones where they swing. One usually is after some dose, so a real film may be impure. Growth doesn't count as self-limited where a longer dose of the precursor, or of a co-reactant with Al or Zn, was found to raise the deposit steeply, to several layers. All four functionals put every checked deposition from a halide, a carbonyl or RuO4 too far uphill, by about half of its enthalpy's mean size, so a lack of growth, or etching, may be false even where they agree. This model missed our pass mark against published processes (70% of each outcome right, and temperatures within 50 K, better than guessing their median and 75% in order). So did an earlier version, whose cases guided its changes. It ran at its own doses, on flat faces, and is fitted to no case, but wasn't built blind to any. Growth counted, self-limited or not, at any temperature that the paper tried, unless one foreign solid stayed favoured. The figures are rev-vdW-DF2's. Its new cases are too few for a pass. Of 6 processes that grew the metal, it grew it in 3, but all of those are just old cases with one more dose. In 6 that grew an oxide or a nitride, it grew no metal, but nothing else either. For 7 precursors, its temperatures of decomposition were a mean 219 K from the published ones (42% of the absolute temperature; +162 K with its sign), or 120 K (23%; +40 K) if their carbon can become graphite, against 85 K for guessing their median. Many of the published ones are only upper bounds, and one is disputed. On the old cases, which are no test of the changes, it grew the metal in 19 of the 24 that did (RPBE in 4, and rev-vdW-DF2 in 2 if every adsorbate crowds every other), and wrongly in 3 of the 11 that didn't. It was off by 78 K (16%; +58 K) in 18 lowest reported temperatures of growth, against 47 K for guessing, and by 267 K (50%; +255 K) in 8 of decomposition, or 126 K (24%; +37 K) with graphite, against 86 K. Temperatures outside 50 to 650 °C count as those ends, and without graphite 9 of the 15 precursors didn't decompose below 650 °C. Most of the processes that grew the metal burn the ligands of Ru, Rh or Ir, and none confirms the model's growth from a chloride, or of a silicide or an aluminide. The model also missed our pass mark on published processes for Co, Cu, Ni, Pt, W and four nitrides, with no silicide or aluminide among them. They were listed beforehand, but the model was then changed after runs on closely related cycles, and a few weren't calculated. In rev-vdW-DF2 it grew the metal in 13 of 15 that did (7 if every adsorbate crowds every other, and 4 in RPBE), though two of those were only a Cu precursor's own decomposition. The count stayed at 13 until more of nitrogen's steps were added, which made it 14, but that came after these results had been seen, so the gain is no test. It grew the metal in just 2 of 12 more that had been set aside as poorer tests. It grew a conducting nitride in 2 of 10 that did, and only from 450 °C. Of 28 that gave an oxide, another nitride or nothing, it wrongly grew the conductor in 11 (4 with that crowding), and nothing in 14. With O₂ or O₃ as the only co-reactant, all 12 processes of Co, Cu, Ni and W really gave oxides, but it gave the metal in 7. It was off by a mean 122 K (23% of the absolute temperature; +89 K with its sign) in 11 lowest reported temperatures of growth, most of all on the nitrides, against 79 K for guessing their median. In 11 temperatures of decomposition, many only bounds and none on Cu or Ni, it was off by 264 K (51%; +264 K), or 135 K (26%; +84 K) with graphite, against 66 K. Those figures count as 650 °C the 2 that didn't grow below that, and the 7 that didn't decompose (1 with graphite)."], "members": [{"member": "Rh(100)", "note": "With shared crowding, 498 K. The precursor's carbon has no sink in the model's main runs, so any that stays shuts the face, and limits the growth by assumption. A lack of deposition by the precursor alone, or a window's upper end, is therefore no sign that it's stable. In the other limit, if its carbon can also become graphite with no barrier, which may be too easy, the precursor alone first goes on depositing at 175 °C in rev-vdW-DF2. Only bare C atoms and chains become graphite, so any other fragments can jam the face, and delay that by over 100 K. Near or below the simulated amounts of C* and O*, DFT's layers rebuild the face or react, so their saturation is unsure, and a real face may go on reacting.", "rev-vdW-DF2": 448.0, "r²SCAN+rVV10": 448.0, "optB88-vdW": 448.0, "RPBE": 473.0}, {"member": "Rh(111)", "note": "Its outcome depends on steps whose tops weren't found. The precursor's carbon has no sink in the model's main runs, so any that stays shuts the face, and limits the growth by assumption. A lack of deposition by the precursor alone, or a window's upper end, is therefore no sign that it's stable. In the other limit, if its carbon can also become graphite with no barrier, which may be too easy, the precursor alone first goes on depositing at 200 °C in rev-vdW-DF2. Only bare C atoms and chains become graphite, so any other fragments can jam the face, and delay that by over 100 K.", "rev-vdW-DF2": 473.0, "r²SCAN+rVV10": 498.0, "optB88-vdW": 448.0, "RPBE": 448.0}, {"member": "Rh(211)", "note": "In the model all sites are alike, and each fragment and top has the best place that was found, so on this face every site can act as the step's edge, and the terraces have no paths of their own. As the precursor lands, a ligand already lets go of much of its hold on the metal, so its binding includes that, and its first barriers aren't those of the whole molecule. Whether a search finds such a form is partly chance, and can make similar precursors' binding differ by over 2 eV. The precursor's carbon has no sink in the model's main runs, so any that stays shuts the face, and limits the growth by assumption. A lack of deposition by the precursor alone, or a window's upper end, is therefore no sign that it's stable. In the other limit, if its carbon can also become graphite with no barrier, which may be too easy, the precursor alone first goes on depositing at 200 °C in rev-vdW-DF2. Only bare C atoms and chains become graphite, so any other fragments can jam the face, and delay that by over 100 K. Near or below the simulated amounts of O*, DFT's layers rebuild the face or react, so their saturation is unsure, and a real face may go on reacting.", "rev-vdW-DF2": 473.0, "r²SCAN+rVV10": 473.0, "optB88-vdW": 498.0, "RPBE": 448.0}], "agreement": {"margin": 25.0, "all methods but RPBE": {"on_each_member's_sign": {"agree": 3, "disagree": 0}, "on_each_pair's_order": {"agree": 0, "disagree": 0, "too_close_to_tell": 3}}, "all methods": {"on_each_member's_sign": {"agree": 3, "disagree": 0}, "on_each_pair's_order": {"agree": 0, "disagree": 0, "too_close_to_tell": 3}}, "r²SCAN+rVV10 against rev-vdW-DF2": {"on_each_member's_sign": {"agree": 3, "disagree": 0}, "on_each_pair's_order": {"agree": 0, "disagree": 0, "too_close_to_tell": 3}, "mean_difference": 8.33, "mean_absolute_difference_as_percent_of_the_mean_size": 1.8, "mean_absolute_difference_in_changes_between_members_as_percent_of_their_mean_size": null}, "optB88-vdW against rev-vdW-DF2": {"on_each_member's_sign": {"agree": 3, "disagree": 0}, "on_each_pair's_order": {"agree": 0, "disagree": 0, "too_close_to_tell": 3}, "mean_difference": 0.0, "mean_absolute_difference_as_percent_of_the_mean_size": 3.6, "mean_absolute_difference_in_changes_between_members_as_percent_of_their_mean_size": null}, "RPBE against rev-vdW-DF2": {"on_each_member's_sign": {"agree": 3, "disagree": 0}, "on_each_pair's_order": {"agree": 0, "disagree": 0, "too_close_to_tell": 3}, "mean_difference": -8.33, "mean_absolute_difference_as_percent_of_the_mean_size": 5.4, "mean_absolute_difference_in_changes_between_members_as_percent_of_their_mean_size": null}}}, {"quantity": "the width of the film's window of self-limited growth up to 400 °C, in K (25 for each temperature in it)", "methods_and_checks": ["Our own mean-field simulations of thermal ALD on one face of the film, every 25 °C from 50 to 650 °C, with rate constants from plane-wave DFT: rev-vdW-DF2's structures and vibrations, and each functional's single points. Doses are 10 Pa of the precursor for 2 s and 100 Pa of each co-reactant for 10 s. optB88-vdW is close kin to rev-vdW-DF2, and RPBE has no dispersion, which can give a molecule a false barrier to landing. The model has only the film's own surface and buries free carbon only where a quantity says so, so it can miss the decomposition that ends a real window. It assumes that by-products never return, so that an uphill cycle can run, that a dose of Si or B limits itself, and that just one layer of a compound film can react in a cycle, and mixes freely. It also assumes that H and a co-reactant's own species don't crowd the precursor's, though in DFT's layers they do. Many windows rest on that, so a note gives rev-vdW-DF2's value with shared crowding where it differs. Each cycle has its own list of steps, whose choice can change a carbon-bearing precursor's growth hundreds of times, and decide whether there is any. A full layer can jam, since a step's products need their whole size in it, which can give a false lack of growth. Growth can be very sensitive to those sizes: making one residue 7% smaller cut one cycle's a hundredfold, and giving fragments that differ only in H their own sizes, in place of one, moved some onsets by over 200 K, in several functionals alike. Growth counts as the film's where it's near its composition, the precursor doesn't go on depositing with its residues, and no one foreign solid stays favoured, with over one atom a nm² of its foreign elements on the face, through all the doses (in unlimited growth, the precursor's) of the last cycle, or of most of the last ones where they swing. One usually is after some dose, so a real film may be impure. Growth doesn't count as self-limited where a longer dose of the precursor, or of a co-reactant with Al or Zn, was found to raise the deposit steeply, to several layers. All four functionals put every checked deposition from a halide, a carbonyl or RuO4 too far uphill, by about half of its enthalpy's mean size, so a lack of growth, or etching, may be false even where they agree. This model missed our pass mark against published processes (70% of each outcome right, and temperatures within 50 K, better than guessing their median and 75% in order). So did an earlier version, whose cases guided its changes. It ran at its own doses, on flat faces, and is fitted to no case, but wasn't built blind to any. Growth counted, self-limited or not, at any temperature that the paper tried, unless one foreign solid stayed favoured. The figures are rev-vdW-DF2's. Its new cases are too few for a pass. Of 6 processes that grew the metal, it grew it in 3, but all of those are just old cases with one more dose. In 6 that grew an oxide or a nitride, it grew no metal, but nothing else either. For 7 precursors, its temperatures of decomposition were a mean 219 K from the published ones (42% of the absolute temperature; +162 K with its sign), or 120 K (23%; +40 K) if their carbon can become graphite, against 85 K for guessing their median. Many of the published ones are only upper bounds, and one is disputed. On the old cases, which are no test of the changes, it grew the metal in 19 of the 24 that did (RPBE in 4, and rev-vdW-DF2 in 2 if every adsorbate crowds every other), and wrongly in 3 of the 11 that didn't. It was off by 78 K (16%; +58 K) in 18 lowest reported temperatures of growth, against 47 K for guessing, and by 267 K (50%; +255 K) in 8 of decomposition, or 126 K (24%; +37 K) with graphite, against 86 K. Temperatures outside 50 to 650 °C count as those ends, and without graphite 9 of the 15 precursors didn't decompose below 650 °C. Most of the processes that grew the metal burn the ligands of Ru, Rh or Ir, and none confirms the model's growth from a chloride, or of a silicide or an aluminide. The model also missed our pass mark on published processes for Co, Cu, Ni, Pt, W and four nitrides, with no silicide or aluminide among them. They were listed beforehand, but the model was then changed after runs on closely related cycles, and a few weren't calculated. In rev-vdW-DF2 it grew the metal in 13 of 15 that did (7 if every adsorbate crowds every other, and 4 in RPBE), though two of those were only a Cu precursor's own decomposition. The count stayed at 13 until more of nitrogen's steps were added, which made it 14, but that came after these results had been seen, so the gain is no test. It grew the metal in just 2 of 12 more that had been set aside as poorer tests. It grew a conducting nitride in 2 of 10 that did, and only from 450 °C. Of 28 that gave an oxide, another nitride or nothing, it wrongly grew the conductor in 11 (4 with that crowding), and nothing in 14. With O₂ or O₃ as the only co-reactant, all 12 processes of Co, Cu, Ni and W really gave oxides, but it gave the metal in 7. It was off by a mean 122 K (23% of the absolute temperature; +89 K with its sign) in 11 lowest reported temperatures of growth, most of all on the nitrides, against 79 K for guessing their median. In 11 temperatures of decomposition, many only bounds and none on Cu or Ni, it was off by 264 K (51%; +264 K), or 135 K (26%; +84 K) with graphite, against 66 K. Those figures count as 650 °C the 2 that didn't grow below that, and the 7 that didn't decompose (1 with graphite)."], "members": [{"member": "Rh(100)", "note": "With shared crowding, 175 K. The precursor's own deposition leaves 150 K of rev-vdW-DF2's window if its carbon can also become graphite with no barrier. At 225 °C rev-vdW-DF2 favours solid C after Rh(CH2CHCH2)(CO)2, by 0.90 eV an atom; and RhO2 after O3, by 0.50 eV an atom. The model keeps such atoms on top, for another dose to remove, so a real film may be less pure, or that solid. The precursor's carbon has no sink in the model's main runs, so any that stays shuts the face, and limits the growth by assumption. A lack of deposition by the precursor alone, or a window's upper end, is therefore no sign that it's stable. In the other limit, if its carbon can also become graphite with no barrier, which may be too easy, the precursor alone first goes on depositing at 175 °C in rev-vdW-DF2. Only bare C atoms and chains become graphite, so any other fragments can jam the face, and delay that by over 100 K. RhO2 leaves as fast as its vapour pressure in the model allows at 350 to 450 °C in RPBE. That rate is an upper bound, and the pressure can be several powers of ten off, so any etching, onset or end of growth there is unsure. Near or below the simulated amounts of C* and O*, DFT's layers rebuild the face or react, so their saturation is unsure, and a real face may go on reacting.", "rev-vdW-DF2": 375.0, "r²SCAN+rVV10": 375.0, "optB88-vdW": 375.0, "RPBE": 325.0}, {"member": "Rh(111)", "note": "With shared crowding, 0 K. The precursor's own deposition leaves 25 K of rev-vdW-DF2's window if its carbon can also become graphite with no barrier. At 200 °C rev-vdW-DF2 favours solid C after Rh(CH2CHCH2)(CO)2, by 1.25 eV an atom; and RhO2 after O3, by 1.31 eV an atom. The model keeps such atoms on top, for another dose to remove, so a real film may be less pure, or that solid. Its outcome depends on steps whose tops weren't found. The precursor's carbon has no sink in the model's main runs, so any that stays shuts the face, and limits the growth by assumption. A lack of deposition by the precursor alone, or a window's upper end, is therefore no sign that it's stable. In the other limit, if its carbon can also become graphite with no barrier, which may be too easy, the precursor alone first goes on depositing at 200 °C in rev-vdW-DF2. Only bare C atoms and chains become graphite, so any other fragments can jam the face, and delay that by over 100 K.", "RPBE": 0.0}, {"member": "Rh(211)", "note": "With shared crowding, 0 K. The precursor's own deposition leaves 0 K of rev-vdW-DF2's window if its carbon can also become graphite with no barrier. At 300 °C rev-vdW-DF2 favours solid C after Rh(CH2CHCH2)(CO)2, by 1.19 eV an atom; and RhO2 after O3, by 0.99 eV an atom. The model keeps such atoms on top, for another dose to remove, so a real film may be less pure, or that solid. In the model all sites are alike, and each fragment and top has the best place that was found, so on this face every site can act as the step's edge, and the terraces have no paths of their own. As the precursor lands, a ligand already lets go of much of its hold on the metal, so its binding includes that, and its first barriers aren't those of the whole molecule. Whether a search finds such a form is partly chance, and can make similar precursors' binding differ by over 2 eV. The precursor's carbon has no sink in the model's main runs, so any that stays shuts the face, and limits the growth by assumption. A lack of deposition by the precursor alone, or a window's upper end, is therefore no sign that it's stable. In the other limit, if its carbon can also become graphite with no barrier, which may be too easy, the precursor alone first goes on depositing at 200 °C in rev-vdW-DF2. Only bare C atoms and chains become graphite, so any other fragments can jam the face, and delay that by over 100 K. RhO2 leaves as fast as its vapour pressure in the model allows at 375 to 650 °C in RPBE. That rate is an upper bound, and the pressure can be several powers of ten off, so any etching, onset or end of growth there is unsure. Growth counts as self-limited at 325 to 400 °C in RPBE, though it's unlimited at a lower temperature. Only thresholds tell the two apart, so it may still rise in step with the dose. It's crowded by its footprint, a rough rule on which the growth can depend strongly. Near or below the simulated amounts of O*, DFT's layers rebuild the face or react, so their saturation is unsure, and a real face may go on reacting.", "rev-vdW-DF2": 225.0, "r²SCAN+rVV10": 225.0, "RPBE": 200.0}]}]}